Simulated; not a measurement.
{"film": "amorphous In–Ga–Zn oxide (In:Ga:Zn = 10:1:1)", "defect": "an oxygen vacancy", "series": "Oxygen vacancies in amorphous In–Ga–Zn oxide (In:Ga:Zn = 10:1:1), from site to site", "method": "Plane-wave PAW DFT in our DFT code, at the one k-point (¼, ¼, ¼) and at the film's own fixed lattice. r²SCAN found the structures, with the middle of a smooth cutoff at 330 eV in the searches and then at 540 eV. HSE06, DD-PBE0 and HISS are single points at those structures, at 510 eV. DD-PBE0 has 1/ε∞ = 0.25 of exact exchange, by the film's calculated ε∞, and HISS is a double range-separated hybrid. An even number of electrons was relaxed without spin, and then tested for a lower magnetic state in r²SCAN, but in the hybrids only at saddles with a narrow gap. \"HSE06, relaxed\" is no single point, but has each structure converged again in HSE06. At each charge DFT relaxed starting structures about the site, and for a full shell that stayed there a learned potential proposed more. The lowest form at the site was taken, which needn't be the lowest in the cell. Where hops were searched, it then settled, step by step, into any lower minimum that it reaches with its electrons kept, either over less than 0.2 eV or, if that minimum is no hop away, by a way no higher than its lowest hop. Values are for the settled form unless they say otherwise. A vacancy lies at that O site of the perfect film which is left over when all O are matched to those by the least movement, so it can move while trapped electrons stay on some of the same metals. An ionised one often settles at another site, and its main level then includes that move. Annealing, which wasn't done, would let an ionised one find lower sites and the glass close up further about it, and so raise its levels. A hop moves an O or H by over 1.5 Å to another site, or changes what an H is bonded to. It keeps any trapped electrons at every minimum and saddle on its way, and in r²SCAN has a barrier back of at least 0.15 eV. Its barrier is r²SCAN's highest saddle over the start, with no zero-point energy or correction for images. Where it has several, those within 0.1 eV of that one were tested too, and some lower ones, as where its prefactor is large. Its rate adds the waiting time over any of them that lengthens the wait by a quarter or more in some method. An untested one may still be the slowest. A rate is along that one way, and counts no time in any minimum but the start. A hop's end may fall further. A single hop may be undone, so these aren't the activation energies of diffusion. Climbing-image nudged elastic bands (NEBs) ran towards the likeliest neighbouring minima. A saddle was sought at each hump, and any that converged was relaxed down both sides, until saddles, or NEBs with no hump, joined the two ends, or a few rounds had run. The lowest hops found are given, with each sort of end in turn. Rates are from harmonic transition-state theory with quantum modes and no thermal expansion, times Skodje and Truhlar's tunnelling factor for a parabolic barrier. A prefactor is one saddle's rate divided by exp(−barrier/kT), so it includes the zero-point energy, which the barrier leaves out. Every method's rate has r²SCAN's prefactor, in which any other mode within 15 cm⁻¹ of zero counts as 15. The modes are the whole cell's, at the lower cutoff. Structures and charges are r²SCAN's. In, Ga and Zn count as bonded to O within 2.65, 2.35 and 2.5 Å, and to H within 2.45, 2.2 and 2.25. A bond to O is broken or made if it passes that by 0.15 Å on both sides. Coordinates are in Å from the O, the vacant site, the H or the middle of two H.", "film's_making": "The film is modelled by 7 cubic, periodic and stoichiometric cells of 177 atoms, with no surface and no hydrogen of their own. A learned potential cooled each from a melt, at 30 K/ps from 1,900 to 700 K, at no pressure. Most compositions were cooled more slowly, but those like this one then tend to crystallise. 1 more of this film's cells was dropped for beginning to crystallise. r²SCAN relaxed the cells to zero pressure, though a cube keeps a shear stress of about 1 GPa, and aged them: it put a vacancy (neutral, and +2) or a proton at each O, or a hydride beside each metal atom, relaxed, undid that and relaxed again, and kept any form that was over 0.04 eV lower with no O–O or metal–metal bond. A wider search can still find lower ones. A sputtered or ALD film isn't made so, and its structure may differ.", "known_errors": "At 34 sites r²SCAN's search was repeated with twice the effort and another seed. Of their 50 lowest barriers, 37 stayed within 0.05 eV. The rest moved by a median of 24%, and three several-fold, mostly as the defect began in another form. At the full cutoff and with opposite finite differences, 12 hops' r²SCAN prefactors moved by 0.08 of a decade (root mean square; 20%), but the harmonic approximation itself wasn't tested. Converged again in cells eight times as large, in r²SCAN at the lower cutoff, 61 barriers moved by 0.10 eV (root mean square; 12% of their mean), and most where the defect rearranges the film widely. Nine more had saddles whose filled level lay over r²SCAN's conduction edge or within 0.3 eV of it, and at least four of those ionised. Even with their electrons kept at the defect, the nine fell by 25% on average (17% in HSE06 at those structures), and two by over 75%. At the same structures, 31 r²SCAN barriers differed in VASP by 0.05 eV (root mean square; 6%). Against the RPA at the same structures, 36 barriers of defects with H were on average 12% lower in r²SCAN, and 7 to 8% in HSE06 and DD-PBE0, while HISS's scattered by 12%. For 24 of bare vacancies, the root mean square difference was 5% in HSE06 and DD-PBE0, 10% in r²SCAN and 14% in HISS. ", "lab_check": "We found no measured barrier or rate that is known to be this defect's, so these values are unchecked. Models of films' anneals and transistors' drift that were built on like calculations have missed their tests against measurements.", "cell": {"atoms": "In60 Ga6 Zn6 O105", "side_Å": 13.43, "film's_density_g/cm³": 6.57}, "site": "cell 7, site 116 (In3Ga), an O that was chosen at random, apart from its cell's others", "note_on_the_runs": "A run of rough relaxations has up to four, with the time of all and the steps of the longest.", "run_times": ["rough r²SCAN relaxations of a search, in our DFT code, 9 runs (176 atoms): 157 to 545 s each on 8 vCPUs (AMD EPYC, Intel Xeon).", "rough r²SCAN bands, with their saddles and descents, in our DFT code, 69 runs (176 atoms): 121 to 3,114 s each on 8 vCPUs (AMD EPYC, Intel Xeon).", "rough r²SCAN bands, with their saddles and descents, in our DFT code (176 atoms): 1,065 s on 4 vCPUs (AMD EPYC).", "r²SCAN saddle search and single point, in our DFT code, 4 runs (176 atoms): 555 to 1,327 s each on 8 vCPUs (AMD EPYC, Intel Xeon).", "single points in HSE06, DD-PBE0, HISS, with the search for lower states, in our DFT code, 6 runs (176 atoms): 48 to 95 s each on one H100.", "HSE06 saddle search and single point, in our DFT code, 3 runs (176 atoms): 40 to 87 s each on one H100.", "r²SCAN relaxation and single point, in our DFT code, 3 runs (176 atoms): 696 to 782 s each on 8 vCPUs (Intel Xeon).", "HSE06 relaxation and single point, in our DFT code, 3 runs (176 atoms): 24 to 38 s each on one H100.", "the whole cell's rough r²SCAN force constants, by finite differences, in our DFT code, 5 runs (176 atoms): 216 to 259 s each on one H100.", "single points in r²SCAN, HSE06, DD-PBE0, HISS, with the search for lower states, in our DFT code, 2 runs (176 atoms): 54 to 59 s each on one H100."]}